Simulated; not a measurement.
{"series": "Adsorption of the methylchlorosilanes on α-cristobalite SiO₂(101) with 2.4 OSiMe₃ and 2.4 OH per nm², beyond DFT", "what_changes": "the number of Cl", "about": "These values are gathered from the members' own records, and the series may have further members that aren't given here. A pair of members is compared in the methods that have both. The methods disagree on it if two put it in opposite orders, each by more than any stated margin, and it's otherwise too close to tell if one is within that margin. Signs are counted likewise. A percentage is null where the mean size is within the margin. Agreement between methods doesn't show that they're right.", "quantities": [{"quantity": "adsorption energy, in eV", "methods_and_checks": ["Plane-wave PAW DFT, with one adsorbate in a periodic slab's cell. A learned potential proposed the poses, r²SCAN+rVV10 relaxed the best, and the other functionals took its lowest structure, which they relaxed again on metals and left as it was elsewhere, so another form may be lower in them. Each value is for the lowest structure found in which the adsorbate stays whole, counted from the clean slab and the free adsorbate, and is negative for binding. A member that reacted in every start, or in effect in its lowest structure, is missing. Reactions weren't searched for and no barrier was calculated, so a member with no remark on a lower product may be only metastable too. Members can also differ in their cell, as each one's coverage shows, and unlike surfaces in their slab's thickness and in how fully they're ended. The methods beyond DFT are single points on r²SCAN+rVV10's structures. The RPA takes the whole slab and PBEsol's orbitals, and rSE adds renormalised single excitations. A CCSD(T)-corrected value is RPA+rSE's on the slab, or failing that r²SCAN+rVV10's, plus CCSD(T)'s difference from it on a capped cluster."], "members": [{"member": "SiMe3Cl", "note": "0.6 per nm²; no bond to the surface; in r²SCAN+rVV10 its class is unchecked against measurements; in CCSD(T) its class is unchecked against measurements", "CCSD(T)-corrected": -0.38, "RPA+rSE": -0.4, "RPA": -0.24, "r²SCAN+rVV10": -0.4, "rev-vdW-DF2": -0.36, "RPBE-D3": -0.41, "HSE06-D3": -0.47, "ωB97M-V": -0.48}, {"member": "SiCl4", "note": "0.6 per nm²; no bond to the surface; in r²SCAN+rVV10 its class is unchecked against measurements; its own record has a doubt; in CCSD(T) its class is unchecked against measurements", "CCSD(T)-corrected": -0.39, "RPA+rSE": -0.39, "RPA": -0.29, "r²SCAN+rVV10": -0.37, "rev-vdW-DF2": -0.34, "RPBE-D3": -0.36, "HSE06-D3": -0.46, "ωB97M-V": -0.44}], "agreement": {"margin": 0.05, "all methods": {"on_each_member's_sign": {"agree": 2, "disagree": 0}, "on_each_pair's_order": {"agree": 0, "disagree": 0, "too_close_to_tell": 1}}, "RPA+rSE against CCSD(T)-corrected": {"on_each_member's_sign": {"agree": 2, "disagree": 0}, "on_each_pair's_order": {"agree": 0, "disagree": 0, "too_close_to_tell": 1}, "mean_difference": -0.01, "mean_absolute_difference_as_percent_of_the_mean_size": 2.6, "mean_absolute_difference_in_changes_between_members_as_percent_of_their_mean_size": null}, "RPA against CCSD(T)-corrected": {"on_each_member's_sign": {"agree": 2, "disagree": 0}, "on_each_pair's_order": {"agree": 0, "disagree": 0, "too_close_to_tell": 1}, "mean_difference": 0.12, "mean_absolute_difference_as_percent_of_the_mean_size": 31.2, "mean_absolute_difference_in_changes_between_members_as_percent_of_their_mean_size": null}, "r²SCAN+rVV10 against CCSD(T)-corrected": {"on_each_member's_sign": {"agree": 2, "disagree": 0}, "on_each_pair's_order": {"agree": 0, "disagree": 0, "too_close_to_tell": 1}, "mean_difference": 0.0, "mean_absolute_difference_as_percent_of_the_mean_size": 5.2, "mean_absolute_difference_in_changes_between_members_as_percent_of_their_mean_size": null}, "rev-vdW-DF2 against CCSD(T)-corrected": {"on_each_member's_sign": {"agree": 2, "disagree": 0}, "on_each_pair's_order": {"agree": 0, "disagree": 0, "too_close_to_tell": 1}, "mean_difference": 0.035, "mean_absolute_difference_as_percent_of_the_mean_size": 9.1, "mean_absolute_difference_in_changes_between_members_as_percent_of_their_mean_size": null}, "RPBE-D3 against CCSD(T)-corrected": {"on_each_member's_sign": {"agree": 2, "disagree": 0}, "on_each_pair's_order": {"agree": 0, "disagree": 0, "too_close_to_tell": 1}, "mean_difference": 0.0, "mean_absolute_difference_as_percent_of_the_mean_size": 7.8, "mean_absolute_difference_in_changes_between_members_as_percent_of_their_mean_size": null}, "HSE06-D3 against CCSD(T)-corrected": {"on_each_member's_sign": {"agree": 2, "disagree": 0}, "on_each_pair's_order": {"agree": 0, "disagree": 0, "too_close_to_tell": 1}, "mean_difference": -0.08, "mean_absolute_difference_as_percent_of_the_mean_size": 20.8, "mean_absolute_difference_in_changes_between_members_as_percent_of_their_mean_size": null}, "ωB97M-V against CCSD(T)-corrected": {"on_each_member's_sign": {"agree": 2, "disagree": 0}, "on_each_pair's_order": {"agree": 0, "disagree": 0, "too_close_to_tell": 1}, "mean_difference": -0.075, "mean_absolute_difference_as_percent_of_the_mean_size": 19.5, "mean_absolute_difference_in_changes_between_members_as_percent_of_their_mean_size": null}}}]}